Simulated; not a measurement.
{"reaction": "RuOF4 + H2O2 → RuO(OOH)F3 + HF", "what": "Protolysis in the gas: the OOH of H2O2 takes the place of F on Ru, and that leaves with its H.", "about": "One reaction of two uncharged molecules in the gas. The first is a precursor for atomic layer or chemical vapour deposition, a fragment of one or the product of its earlier exchanges, and the other a co-reactant, etchant, by-product or radical that it may meet. Such reactions run where doses overlap, and are only analogues of those on a surface. The reaction was listed by rule, so the same pair may react faster in another way, and its molecules may never have been made. Each is taken as a monomer, though some, such as BH3 and many of Al's, dimerise. Formulas show which atoms are joined, and no multiple bonds.", "method": {"program": "PySCF 2.15.1, in Gaussian basis sets with density fitting. Elements beyond Kr have scalar-relativistic core potentials, and lighter ones no relativity.", "search": "The learned potential OrbMol-v2 searched each molecule's shapes, conformers and spins. It sought the path from random guesses with the bonds half made, and by drawing the free molecules together, and followed each saddle down on both sides. Isomers of one complex are taken to interconvert freely.", "structures": "The lowest few forms of each molecule and the lowest path's saddles were relaxed in ωB97X-D3(BJ), in def2-TZVP with def2-SVP on C and H. So were that path's intermediates, and the reactants' complex and the deepest one where the potential binds them by over 34 kJ/mol, in one whole spin. That functional also gave the harmonic vibrations (by finite differences), the dipoles, the Mayer bond orders and the Hirshfeld charges, whose free atoms are spherical, spin-restricted Hartree–Fock ones. A structure that is marked as repeated is ωB97X-V's instead, as are its vibrations.", "energies": "Single points on those structures in def2-TZVPD, with no counterpoise correction. ωB97M-V is the main method, and each molecule has the spin that is lowest in it. Open shells are unrestricted, and so is a singlet saddle, pair's complex or molecule with a partly filled d shell, where ωB97X-D3(BJ) finds that lower. Those states were tested for stability only in that functional, from which the others start. The d⁰ molecules of Cr, Ru and Os were tested too, unless a doubt says otherwise, but are taken as open shells only where all four functionals prefer that by 8 kJ/mol or more, since exact exchange favours it. Other singlet molecules are restricted and untested. r²SCAN has no exact exchange, and usually puts barriers too low. Spin–orbit coupling is left out, but for the levels of free O, OH and halogen atoms, which are from separate first-order PBE0 runs in our DFT code.", "CCSD(T)": "On restricted Hartree–Fock orbitals with a frozen core, in def2-TZVPP, plus MP2's change on going to def2-QZVPP. It isn't extrapolated to a complete basis. Transition metals' outer s and p shells, and the d shells of Ga to Br and In to I, are correlated in these valence bases with no counterpoise correction, which overbinds their saddles and complexes (by up to 26 kJ/mol, or 39%, in a few tests in MP2).", "thermal_terms": "Ideal gases at 1 bar, of rigid rotors with unscaled harmonic vibrations, each in one conformer. The entropy of modes under about 100 cm⁻¹ is damped by Grimme's formula. All the methods share these terms.", "rates": "Transition-state theory from the free reactants over each saddle, with Eckart's tunnelling. That is in series with their meeting, as hard spheres 5 Å across, and with the products' parting, by detailed balance with such a meeting (or for a single product, with its falling apart at kT/h). They're forward rates, in the limit of high pressure, with any complex in a steady state. An error of 10 kJ/mol changes one eightfold at 300 °C. The shared entropies' error can be tenfold too, and isn't in the spread."}, "known_errors": ["Against measurements on small molecules, ωB97M-V missed three of our five marks. Its reaction enthalpies are off by 7 kJ/mol on average (8%) in 27 cases with no transition metal, which passed, and by 20 (24%) in 14 with one, which missed. Its 16 rates of abstraction are off threefold on average, which passed. Its 12 other rates are off twentyfold, and their changes between like cases by 106%, which missed. The worst are its only two of transition metals: Ti(NMe2)4 with NH3 is ten million times too slow, for no known reason, and Fe(CO)4 with H2, which changes spin, 20,000 times too fast. Its 20 activation energies are off by 7 kJ/mol (42%), which missed. In that order CCSD(T), which lacks that Ti case, is off by 6%, 16%, elevenfold, eightfold and 21%. Four more cases have no calculated rate. Nearly all the rates are of silanes and germanes, and none is of Mo, W, Ru, Rh or Ir, nor of an exchange between centres, a silylation, an addition to an oxo or a transfer of O.", "In 47 random cases with a rate, most of them small, a separate search from other random starts gave one over ten times higher in 1 (2%), by 300,000 times, and over ten times lower in 2.", "DFT refines only the potential's lowest saddle for a stage, unless that fails. "], "molecules": {"RuOF4": {"spin": "singlet", "other_spins_over_it_kJ_mol": {"triplet": {"ωB97M-V": 39.7, "PW6B95-D3(BJ)": 29.9, "PBE0-D3(BJ)": 22.1, "r²SCAN-D4": 12.0}}, "reacting_bonds": ["Ru–F 1.83 Å, order 0.83"], "charges_e": ["Ru +1.00"], "dipole_D": 2.36, "symmetry_number": 4}, "H2O2": {"spin": "singlet", "reacting_bonds": ["H–O 0.97 Å, order 0.98"], "dipole_D": 1.85, "symmetry_number": 2}, "RuO(OOH)F3": {"spin": "singlet", "other_spins_over_it_kJ_mol": {"triplet": {"ωB97M-V": 19.4, "PW6B95-D3(BJ)": 30.2, "PBE0-D3(BJ)": 33.5, "r²SCAN-D4": 71.7}}, "reacting_bonds": ["Ru–O 1.86 Å, order 0.94; summed over that group's 2 donor atoms, 1.05"], "charges_e": ["Ru +0.94"], "dipole_D": 2.2, "symmetry_number": 1}, "HF": {"spin": "singlet", "reacting_bonds": ["H–F 0.93 Å, order 0.97"], "dipole_D": 1.9, "symmetry_number": 1}}, "reaction_enthalpy_at_298_K_kJ_mol": {"ωB97M-V": -56.1, "PW6B95-D3(BJ)": -65.7, "PBE0-D3(BJ)": -68.1, "r²SCAN-D4": -76.8, "CCSD(T)": -70.5, "range": "20.7 kJ/mol, 31% of their mean size", "signs": "agree"}, "of_which_zero_point_kJ_mol": -4.8, "reaction_entropy_at_298_K_J_mol_K": -12.3, "ωB97M-V_reaction_free_energy_at_1_bar_kJ_mol": {"100 °C": -51.5, "200 °C": -50.5, "300 °C": -49.6, "400 °C": -48.9}, "paths": [{"whole_spin": "singlet", "tries": 224, "path": "The lowest found. A lower one may exist.", "stages": [{"saddle_between": "the reactants' complex and the products' complex, by descents in DFT", "imaginary_mode_cm-1": "748i", "enthalpy_over_the_free_reactants_at_298_K_kJ_mol": {"ωB97M-V": 0.5, "PW6B95-D3(BJ)": 1.6, "PBE0-D3(BJ)": -3.2, "r²SCAN-D4": -26.6, "CCSD(T)": -8.9, "range": "28.2 kJ/mol, 346% of their mean size", "signs": "too near zero to tell"}, "of_which_zero_point_kJ_mol": -2.4, "entropy_at_298_K_J_mol_K": -168.4, "parting": ["Ru–F 2.10 Å, order 0.49", "H–O 1.16 Å, order 0.54"], "forming": ["Ru–O 2.03 Å, order 0.66; summed over that group's 2 donor atoms, 0.73", "H–F 1.21 Å, order 0.41"], "charge_on_the_first_reactants_atoms_e": -0.09, "structure_Å": "Ru 0.00 0.00 0.00; F 0.43 1.81 -0.22; F 1.90 0.05 0.91; F 0.27 -1.80 0.31; F 0.85 -0.27 -1.59; O -1.58 0.04 -0.14; O -0.01 0.32 2.01; H 1.14 0.22 1.84; O -0.34 1.65 2.36; H 0.15 2.19 1.69"}]}], "rates": {"°C": [100, 200, 300, 400], "log10_rate_constant_cm3_per_molecule_and_s": {"ωB97M-V": [-15.2, -15.0, -14.8, -14.6], "PW6B95-D3(BJ)": [-15.3, -15.1, -14.9, -14.7], "PBE0-D3(BJ)": [-14.8, -14.7, -14.5, -14.4], "r²SCAN-D4": [-11.5, -12.0, -12.4, -12.6], "CCSD(T)": [-14.0, -14.0, -14.0, -14.0], "range": [3.8, 3.1, 2.5, 2.1]}, "ωB97M-V_log10_chance_per_collision": [-5.8, -5.6, -5.5, -5.4], "ωB97M-V_limited_at_300_°C_by": "a saddle", "ωB97M-V_tunnelling_factor_at_the_highest_saddle": [1.3, 1.2, 1.1, 1.1]}, "run_times": ["search over shapes, conformers and spins, with the learned potential OrbMol-v2, 4 runs (2 to 8 atoms): 12 to 42 s each on 4 vCPUs (AMD EPYC, Intel Xeon).", "ωB97X-D3(BJ) relaxations and vibrations, and single points in four functionals, in PySCF, 2 runs (6 to 8 atoms): 3,253 to 6,889 s each on 16 vCPUs (AMD EPYC).", "ωB97X-D3(BJ) relaxations and vibrations, and single points in four functionals, in PySCF, 2 runs (2 to 4 atoms): 10 to 23 s each on 4 vCPUs (AMD EPYC).", "search for a reaction's path, with the learned potential OrbMol-v2, 2 runs (10 atoms): 241 to 435 s each on 16 vCPUs (AMD EPYC, Intel Xeon).", "ωB97X-D3(BJ) saddle search and vibrations, and single points in four functionals, in PySCF (10 atoms): 1,836 s on 8 vCPUs (AMD EPYC).", "ωB97X-D3(BJ) relaxation of a complex, its vibrations, and single points in four functionals, in PySCF (10 atoms): 990 s on 8 vCPUs (AMD EPYC).", "ωB97X-V relaxation of a complex, its vibrations, and single points in four functionals, in PySCF (10 atoms): 734 s on 32 vCPUs (AMD EPYC).", "CCSD(T) in a triple-zeta basis, and MP2 in that and a quadruple-zeta one, in PySCF, 2 runs (8 to 10 atoms): 846 to 2,150 s each on 16 vCPUs (AMD EPYC).", "CCSD(T) in a triple-zeta basis, and MP2 in that and a quadruple-zeta one, in PySCF (6 atoms): 455 s on 8 vCPUs (Intel Xeon).", "CCSD(T) in a triple-zeta basis, and MP2 in that and a quadruple-zeta one, in PySCF, 2 runs (2 to 4 atoms): 4 to 10 s each on 4 vCPUs (AMD EPYC)."]}